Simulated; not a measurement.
{"material": "P2₁/c La₂SiO₅(010) on F-43m ScPdSb(100)", "family": "junctions of semiconductors and insulators", "design": {"substrate": "ScPdSb", "film": "La2SiO5", "fit": 1}, "method": "One abrupt interface between two stoichiometric slabs in vacuum, at 0 K, with the film strained to the substrate. Indices are on the axes of each space group's standard setting. Each crystal was relaxed beforehand in r²SCAN+rVV10 in VASP. The learned potential PET-MAD ranked its faces and endings, and with D3 chose the arrangement, and but for magnetic metals and some other magnets set the film's thinning and inner displacements and each slab's far face, which DFT holds as they are. r²SCAN+rVV10 in our DFT code (PAW, 480 eV, dipole correction) relaxed up to 6 Å on each side of the interface, and the same atoms of each slab alone, for up to three pairs of endings. The values are those of the pair with the highest work of separation less the cost of its two cuts, which is the potential's less what the bare slabs gain in DFT. Band edges are those of the unstrained bulk crystals in HSE06, plus any spin–orbit shift from r²SCAN in VASP, lined up by the atoms' potentials in each slab's middle, and followed to the interface along any field there.", "check_against_measurements": {"summary": "The valence offsets were compared with published measurements on 103 pairs, whatever face was measured, and the conduction offsets on 40, many of them derived from measured gaps. They were 0.91 and 0.93 eV off (root mean square). Half of the valence offsets were within 0.38 eV, but 19 missed by over 1 eV, and the worst by 3.9 eV. Sorted afterwards, those with a face that is said to be made neutral by a partly filled plane, or with a warning of a field, did no better than predicting no change, and those with a gap of over 6 eV were about 1.2 eV off. The work and the dipole are unchecked. About a fifth of the library was added after this comparison: most of its magnets, ordered alloys and semimetals, every crystal of over 24 atoms, and those with Pr, Nd or a noble gas.", "properties": {"valence offset": {"bar": "missed, with a mean error in a change of 0.92 eV, against a bar of 0.35 and 1.76 for predicting no change", "least_change_taken_as_resolved": "0.95 eV"}, "conduction offset": {"bar": "missed, with a mean error in a change of 0.70 eV, against a bar of 0.35 and 1.42 for predicting no change", "least_change_taken_as_resolved": "0.95 eV"}}}, "known_limit": "Our DFT code often warns that a k-mesh, which is shifted off Γ, lacks the crystal's symmetry. For 107 bulk crystals with that warning, the HSE06 gaps were within 0.1 eV of VASP's. Its effect on the slabs is untested.", "warnings": ["Only those faces of La₂SiO₅ that have small cells were tried, so it may have one of lower energy.", "Nothing tests how far the two crystals would react in time, or whether this interface could be grown. Other faces, endings or oxygen contents can give very different values."], "caution": "Some of these results are doubtful; see the notes after them.", "substrate": {"formula": "ScPdSb", "space_group": "F-43m", "lattice_lengths_A": [6.328, 6.328, 6.328], "face": "(100)", "cells_in_the_ending": 2, "outer_planes_before_relaxing": "Pd, Sc₂Sb₂ at 1.6 Å", "on_the_relaxed_bare_face": "each element's outermost atom lies at a depth of 0.0 Å for Pd, 1.1 Å for Sb and 1.3 Å for Sc", "hse06_gap_eV": 0.4, "r2scan_rvv10_gap_without_spin_orbit_coupling_eV": 0.33, "spin_orbit_coupling_included": true, "bare_ionisation_energy_eV": 3.82, "bare_electron_affinity_eV": 3.42}, "film": {"formula": "La2SiO5", "space_group": "P2_1/c", "lattice_lengths_A": [9.279, 7.502, 7.012], "face": "(010)", "cells_in_the_ending": 1, "outer_planes_before_relaxing": "O, La₂O₂ at 0.8 Å, SiO at 1.3 Å, O at 1.6 Å", "on_the_relaxed_bare_face": "each element's outermost atom lies at a depth of 0.0 Å for O, 1.0 Å for La and 1.2 Å for Si", "note": "The lattice lengths are the unstrained crystal's, and the bare levels the strained film's.", "hse06_gap_eV": 6.24, "r2scan_rvv10_gap_without_spin_orbit_coupling_eV": 5.07, "spin_orbit_coupling_included": true, "bare_ionisation_energy_eV": 6.88, "bare_electron_affinity_eV": 0.64}, "fit": "2 cells of La₂SiO₅(010) on 6 of ScPdSb(100), with [100] along [01-1], in 120.1 Å² and 286 atoms; the film is strained by +1.1% and −3.6% in the plane and +2.0% along its normal", "values": {"valence_offset_eV": -4.38, "conduction_offset_eV": 1.46, "work_of_separation_J_per_m2": 0.99, "shortest_distance_across_A": 2.0, "interface_dipole_eV": -1.32, "alignment": "straddling (type I), with the lower conduction edge in ScPdSb and the higher valence edge in ScPdSb"}, "standard_errors": {}, "definitions": {"valence_offset_eV": "The film's valence edge less the substrate's.", "conduction_offset_eV": "The film's conduction edge less the substrate's.", "work_of_separation_J_per_m2": "The energy to part the interface into two relaxed slabs, with the film still strained.", "shortest_distance_across_A": "The shortest distance between an atom of the substrate and one of the film.", "interface_dipole_eV": "How far joining raises the film's levels against the substrate's, from where a common vacuum level puts them."}, "search": ["the learned potential PET-MAD, with D3's dispersion, relaxed 32 placings, and has a work of separation of 1.14 J/m² for this one", "ScPdSb(100) is made neutral by a partly filled outer plane, and ends, before relaxing and in 2 cells of its face, in Pd, Sc₂Sb₂ at 1.6 Å", "La₂SiO₅ ends, before relaxing and in one cell of its face, in O, La₂O₂ at 0.8 Å, SiO at 1.3 Å, O at 1.6 Å"], "other_endings": [], "bonding": "shortest distance across 2.00 Å (O–Sc, the film's atom first); contacts within 1.17 times their covalent radii and 0.7 Å of both atoms' shortest: O–Sc 3.3 per nm² at 2.00–2.09 Å, La–Pd 1.7 per nm² at 2.97–3.85 Å, La–Sb 4.2 per nm² at 3.35–3.78 Å, La–Sc 0.8 per nm² at 3.52 Å", "structure": {"cell_A": [[0.0, 8.949, 0.0], [-13.424, -4.475, 0.0], [0.0, 0.0, 56.0]], "symbols": "Pd Sc Sb Sc Sb Pd Pd Sc Sb Sc Sb Pd Pd Sc Sb Sc Sb Pd Pd Sc Sb Sc Sb Pd Pd Sc Sb Sc Sb Pd Pd Sc Sb Sc Sb Pd Pd Sc Sb Sc Sb Pd Pd Sc Sb Sc Sb Pd Pd Sc Sb Sc Sb Pd Pd Sc Sb Sc Sb Pd Pd Sc Sb Sc Sb Pd Pd Sc Sb Sc Sb Pd Pd Sc Sb Sc Sb Pd Pd Sc Sb Sc Sb Pd Pd Sc Sb Sc Sb Pd Pd Sc Sb Sc Sb Pd Pd Sc Sb Sc Sb Pd Pd Sc Sb Sc Sb Pd Pd Sc Sb Sc Sb Pd Pd Sc Sb Sc Sb Pd Pd Sc Sb Sc Sb Pd O La O O La Si O O O O Si La O O La O O La O O La Si O O O O Si La O O La O O La O O La Si O O O O Si La O O La O O La O O La Si O O O O Si La O O La O O La O O La Si O O O O Si La O O La O O La O O La Si O O O O Si La O O La O O La O O La Si O O O O Si La O O La O O La O O La Si O O O O Si La O O La O O La O O La Si O O O O Si La O O La O O La O O La Si O O O O Si La O O La O", "substrate_atoms": 126, "positions_from_the_learned_potential_A": [[-11.18, 4.47, 7.41], [-0.07, 0.0, 8.68], [-11.19, 2.1, 8.52], [-8.88, 4.47, 8.68], [-6.71, 2.37, 8.52], [-8.95, -2.24, 10.21], [-8.95, 2.24, 10.21], [-11.19, -2.23, 11.74], [-8.95, 4.47, 11.77], [-11.19, 2.23, 11.74], [-8.95, -0.0, 11.77], [-11.19, 4.47, 13.33], [-6.71, 4.47, 13.33], [-8.95, -0.0, 14.91], [-11.19, 2.24, 14.91], [-8.95, 4.47, 14.91], [-6.71, 2.24, 14.91], [-8.95, -2.24, 16.49], [-8.95, 2.24, 16.49], [-11.19, -2.24, 18.07], [-8.95, 4.47, 18.07], [-11.19, 2.24, 18.07], [0.0, 0.0, 18.07], [-11.19, 4.47, 19.66], [-6.71, 4.47, 19.66], [-8.95, -0.0, 21.24], [-11.19, 2.24, 21.24], [-8.95, 4.47, 21.24], [-6.71, 2.24, 21.24], [-8.95, -2.24, 22.82], [-8.95, 2.24, 22.82], [-6.7, 2.23, 24.45], [-8.89, 4.47, 24.41], [-6.71, 6.67, 24.47], [-8.95, -0.01, 24.39], [-11.11, 4.45, 25.91], [-6.7, 4.44, 26.1], [-9.02, -0.13, 27.43], [-11.3, 2.17, 27.47], [-9.08, 4.41, 27.78], [-11.16, -2.25, 27.53], [-9.08, 1.82, 29.01], [-2.23, 4.47, 7.41], [-4.55, 4.48, 8.68], [-2.24, 2.1, 8.52], [-13.35, -0.0, 8.68], [-11.18, -2.11, 8.52], [-0.0, 6.71, 10.21], [-13.42, -2.24, 10.21], [-2.24, 6.72, 11.74], [-0.0, 4.47, 11.77], [-2.24, 2.23, 11.74], [-13.42, 4.47, 11.77], [-2.24, 4.47, 13.33], [-11.19, 0.0, 13.33], [-0.0, 0.0, 14.91], [-2.24, 2.24, 14.91], [0.0, 4.47, 14.91], [-11.19, -2.24, 14.91], [-0.0, 6.71, 16.49], [0.0, 2.24, 16.49], [-2.24, 6.71, 18.07], [-13.42, 0.0, 18.07], [-2.24, 2.24, 18.07], [-4.47, 4.47, 18.07], [-2.24, 4.47, 19.66], [-11.19, -0.0, 19.66], [-0.0, 0.0, 21.24], [-2.24, 2.24, 21.24], [0.0, 4.47, 21.24], [-11.19, -2.24, 21.24], [-13.42, 2.24, 22.82], [-13.42, -2.24, 22.82], [-11.19, -2.25, 24.39], [-0.05, 4.5, 24.38], [-11.18, 2.21, 24.38], [-13.39, 4.47, 24.3], [-2.27, 4.58, 26.03], [-11.26, -0.04, 25.91], [-13.39, 4.43, 27.25], [-2.09, 2.23, 27.39], [-0.11, 4.56, 27.75], [-2.08, 6.9, 27.65], [-13.42, -2.69, 28.95], [-6.71, -0.01, 7.41], [-9.02, 0.0, 8.68], [-6.71, 6.57, 8.52], [-4.4, -0.0, 8.68], [-2.24, 6.84, 8.52], [-4.47, 2.24, 10.21], [-4.47, 6.71, 10.21], [-6.71, 2.24, 11.74], [-4.48, -0.0, 11.77], [-6.71, 6.71, 11.74], [-4.47, 4.47, 11.77], [-6.71, 0.0, 13.33], [-2.24, 0.0, 13.33], [-4.47, 4.47, 14.91], [-6.71, 6.71, 14.91], [-4.47, 0.0, 14.91], [-2.24, 6.71, 14.91], [-4.47, 2.24, 16.49], [-4.47, 6.71, 16.49], [-6.71, 2.24, 18.07], [-4.47, 0.0, 18.07], [-6.71, -2.24, 18.07], [-8.95, 0.0, 18.07], [-6.71, 0.0, 19.66], [-2.24, -0.0, 19.66], [-4.47, 4.47, 21.24], [-6.71, -2.24, 21.24], [-4.47, 0.0, 21.24], [-2.24, 6.71, 21.24], [-4.47, 2.24, 22.82], [-4.47, 6.71, 22.82], [-2.26, 6.73, 24.41], [-4.49, 0.0, 24.39], [-2.25, 2.31, 24.35], [-4.5, 4.48, 24.43], [-6.65, -0.04, 26.0], [-2.23, 0.03, 25.83], [-4.36, 3.84, 27.85], [-6.98, -2.23, 27.7], [-4.2, 0.3, 27.83], [-6.79, 2.15, 27.6], [-4.53, 6.26, 26.96], [-2.56, -0.26, 48.59], [-0.8, 0.91, 47.57], [-10.11, -0.52, 47.8], [-13.4, -1.43, 47.77], [-1.72, 4.52, 47.65], [-3.03, 7.72, 47.42], [-2.6, 2.33, 47.27], [-11.98, 4.66, 46.93], [-1.72, 7.74, 46.38], [-10.99, 1.44, 46.39], [-10.53, 4.82, 46.23], [-11.93, -0.85, 46.03], [-0.46, 5.15, 45.87], [-3.46, 4.14, 45.81], [-12.85, 2.83, 45.48], [-10.52, 3.91, 44.89], [-0.49, 0.58, 44.86], [-2.84, -0.51, 44.21], [-0.02, 3.03, 43.98], [-10.51, -0.41, 43.98], [-1.95, 4.68, 43.92], [-0.38, 1.51, 43.55], [-1.01, 6.98, 43.51], [-11.88, 2.27, 43.23], [-1.78, 1.34, 42.7], [-12.64, -3.34, 42.43], [-13.28, 2.16, 42.41], [-11.73, -1.06, 42.02], [-3.16, 4.07, 42.01], [-0.18, 5.09, 41.99], [-10.81, 4.13, 41.76], [-13.22, 3.1, 41.11], [-3.15, -0.25, 41.02], [-0.74, 0.77, 40.37], [-10.25, -0.5, 40.15], [-13.22, -1.53, 40.13], [-1.66, 4.53, 40.11], [-3.22, 7.75, 39.72], [-2.57, 2.26, 39.7], [-11.84, 4.69, 39.43], [-1.82, 7.89, 38.88], [-11.09, 1.38, 38.61], [-10.45, 4.83, 38.59], [-12.0, -0.9, 38.2], [-0.44, 5.16, 38.18], [-3.42, 4.14, 38.16], [-12.92, 2.86, 37.93], [-10.51, 3.89, 37.29], [-0.44, 0.53, 37.2], [-2.85, -0.49, 36.55], [-0.06, 3.02, 36.32], [-10.51, -0.43, 36.3], [-1.93, 4.7, 36.29], [-0.38, 1.47, 35.9], [-1.02, 6.97, 35.87], [-11.89, 2.3, 35.6], [-1.78, 1.33, 35.03], [-12.68, -3.3, 34.74], [-13.29, 2.19, 34.76], [-11.74, -1.01, 34.42], [-3.06, 4.03, 34.2], [-0.23, 5.15, 34.26], [-10.84, 4.14, 34.21], [-13.18, 3.2, 33.52], [-3.13, -0.2, 33.12], [-0.76, 0.75, 32.67], [-10.19, -0.45, 32.6], [-13.25, -1.51, 32.41], [-1.68, 4.52, 32.37], [-3.17, 7.68, 31.9], [-2.66, 2.41, 31.7], [-11.87, 4.5, 31.41], [-1.63, 7.62, 31.33], [-11.34, 1.41, 31.37], [-10.33, 4.83, 30.95], [-11.75, -0.96, 30.67], [-0.08, 4.86, 29.73], [-3.99, 3.93, 29.88], [-12.99, 2.63, 30.3], [-9.73, 4.14, 29.63], [-9.27, 1.97, 48.59], [-7.51, 3.14, 47.57], [-3.4, 6.19, 47.8], [-6.69, 5.28, 47.77], [-8.43, -2.19, 47.65], [-9.74, 1.01, 47.42], [-9.31, 4.57, 47.27], [-5.27, 2.42, 46.93], [-8.43, 1.03, 46.38], [-4.28, -0.8, 46.39], [-3.82, 2.58, 46.23], [-5.22, 5.86, 46.03], [-7.17, -1.56, 45.87], [-10.17, -2.57, 45.81], [-6.14, 0.6, 45.48], [-3.8, 1.67, 44.89], [-7.2, 2.81, 44.86], [-9.55, 1.73, 44.21], [-6.73, 5.26, 43.98], [-3.8, 6.3, 43.98], [-8.66, -2.03, 43.92], [-7.09, 3.74, 43.55], [-7.72, 0.26, 43.51], [-5.17, 0.04, 43.23], [-8.49, 3.57, 42.7], [-5.93, 3.38, 42.43], [-6.57, -0.08, 42.41], [-5.02, 5.65, 42.02], [-9.87, -2.65, 42.01], [-6.89, -1.62, 41.99], [-4.1, 1.89, 41.76], [-6.51, 0.87, 41.11], [-9.86, 1.98, 41.02], [-7.45, 3.01, 40.37], [-3.53, 6.21, 40.15], [-6.51, 5.18, 40.13], [-8.37, -2.18, 40.11], [-9.93, 1.04, 39.72], [-9.28, 4.5, 39.7], [-5.13, 2.45, 39.43], [-8.53, 1.18, 38.88], [-4.38, -0.86, 38.61], [-3.73, 2.59, 38.59], [-5.29, 5.81, 38.2], [-7.15, -1.55, 38.18], [-10.13, -2.58, 38.16], [-6.21, 0.63, 37.93], [-3.8, 1.65, 37.29], [-7.16, 2.77, 37.2], [-9.56, 1.75, 36.55], [-6.77, 5.25, 36.32], [-3.79, 6.28, 36.3], [-8.64, -2.02, 36.29], [-7.09, 3.71, 35.9], [-7.73, 0.26, 35.87], [-5.17, 0.06, 35.6], [-8.49, 3.65, 35.08], [-5.91, 3.34, 34.8], [-6.57, -0.1, 34.78], [-5.01, 5.65, 34.35], [-9.96, -2.64, 34.44], [-6.87, -1.65, 34.4], [-4.1, 1.87, 34.01], [-6.49, 0.8, 33.44], [-9.83, 1.95, 33.61], [-7.52, 3.02, 32.86], [-3.55, 6.14, 32.41], [-6.5, 5.11, 32.51], [-8.45, -2.24, 32.58], [-9.99, 1.13, 32.23], [-9.39, 4.42, 32.24], [-5.23, 2.45, 31.74], [-8.63, 1.35, 31.34], [-4.37, -1.01, 30.85], [-3.95, 2.5, 30.69], [-5.42, 5.88, 30.58], [-7.08, -1.53, 30.95], [-10.09, -2.53, 30.85], [-6.41, 0.5, 30.63], [-4.21, 1.29, 29.65]], "relaxed_positions_A": [[-11.18, 4.47, 7.41], [-0.07, 0.0, 8.68], [-11.19, 2.1, 8.52], [-8.88, 4.47, 8.68], [-6.71, 2.37, 8.52], [-8.95, -2.24, 10.21], [-8.95, 2.24, 10.21], [-11.19, -2.23, 11.74], [-8.95, 4.47, 11.77], [-11.19, 2.23, 11.74], [-8.95, -0.0, 11.77], [-11.19, 4.47, 13.33], [-6.71, 4.47, 13.33], [-8.95, 0.0, 14.91], [-11.19, 2.24, 14.91], [-8.95, 4.47, 14.91], [-6.71, 2.24, 14.91], [-8.95, -2.24, 16.49], [-8.95, 2.24, 16.49], [-11.19, -2.24, 18.07], [-8.95, 4.47, 18.07], [-11.19, 2.24, 18.07], [0.0, 0.0, 18.07], [-11.19, 4.47, 19.66], [-6.71, 4.47, 19.66], [-8.95, 0.0, 21.24], [-11.19, 2.24, 21.24], [-8.95, 4.47, 21.24], [-6.71, 2.24, 21.24], [-8.95, -2.24, 22.82], [-8.95, 2.24, 22.82], [-6.71, 2.23, 24.46], [-8.9, 4.47, 24.42], [-6.7, 6.68, 24.47], [-8.94, -0.01, 24.39], [-11.13, 4.44, 25.91], [-6.71, 4.44, 26.07], [-9.02, -0.12, 27.46], [-11.29, 2.16, 27.5], [-9.1, 4.43, 27.79], [-11.19, -2.25, 27.53], [-9.09, 1.85, 29.05], [-2.23, 4.47, 7.41], [-4.55, 4.48, 8.68], [-2.24, 2.1, 8.52], [-13.35, 0.0, 8.68], [-11.18, -2.11, 8.52], [-0.0, 6.71, 10.21], [-13.42, -2.24, 10.21], [-2.24, 6.72, 11.74], [-0.0, 4.47, 11.77], [-2.24, 2.23, 11.74], [-13.42, 4.47, 11.77], [-2.24, 4.47, 13.33], [-11.19, 0.0, 13.33], [0.0, 0.0, 14.91], [-2.24, 2.24, 14.91], [0.0, 4.47, 14.91], [-11.19, -2.24, 14.91], [0.0, 6.71, 16.49], [0.0, 2.24, 16.49], [-2.24, 6.71, 18.07], [-13.42, 0.0, 18.07], [-2.24, 2.24, 18.07], [-4.47, 4.47, 18.07], [-2.24, 4.47, 19.66], [-11.19, 0.0, 19.66], [0.0, 0.0, 21.24], [-2.24, 2.24, 21.24], [0.0, 4.47, 21.24], [-11.19, -2.24, 21.24], [-13.42, 2.24, 22.82], [-13.42, -2.24, 22.82], [-11.19, -2.25, 24.39], [-0.05, 4.49, 24.4], [-11.18, 2.22, 24.38], [-13.4, 4.47, 24.32], [-2.27, 4.57, 26.01], [-11.25, -0.03, 25.92], [-13.4, 4.39, 27.32], [-2.07, 2.24, 27.39], [-0.15, 4.61, 27.84], [-2.15, 6.89, 27.67], [-13.43, -2.66, 28.96], [-6.71, -0.01, 7.41], [-9.02, 0.0, 8.68], [-6.71, 6.57, 8.52], [-4.4, 0.0, 8.68], [-2.24, 6.84, 8.52], [-4.47, 2.24, 10.21], [-4.47, 6.71, 10.21], [-6.71, 2.24, 11.74], [-4.48, -0.0, 11.77], [-6.71, 6.71, 11.74], [-4.47, 4.47, 11.77], [-6.71, 0.0, 13.33], [-2.24, 0.0, 13.33], [-4.47, 4.47, 14.91], [-6.71, 6.71, 14.91], [-4.47, 0.0, 14.91], [-2.24, 6.71, 14.91], [-4.47, 2.24, 16.49], [-4.47, 6.71, 16.49], [-6.71, 2.24, 18.07], [-4.47, 0.0, 18.07], [-6.71, -2.24, 18.07], [-8.95, 0.0, 18.07], [-6.71, 0.0, 19.66], [-2.24, 0.0, 19.66], [-4.47, 4.47, 21.24], [-6.71, -2.24, 21.24], [-4.47, 0.0, 21.24], [-2.24, 6.71, 21.24], [-4.47, 2.24, 22.82], [-4.47, 6.71, 22.82], [-2.26, 6.72, 24.41], [-4.49, 0.01, 24.41], [-2.25, 2.29, 24.36], [-4.5, 4.48, 24.43], [-6.67, -0.02, 25.99], [-2.23, 0.02, 25.84], [-4.36, 3.88, 27.8], [-6.98, -2.23, 27.71], [-4.21, 0.33, 27.84], [-6.79, 2.17, 27.64], [-4.57, 6.26, 26.86], [-2.53, -0.25, 48.61], [-0.77, 0.92, 47.59], [-10.09, -0.51, 47.82], [-13.37, -1.42, 47.79], [-1.69, 4.54, 47.67], [-3.01, 7.73, 47.43], [-2.58, 2.34, 47.28], [-11.96, 4.67, 46.94], [-1.7, 7.76, 46.4], [-10.97, 1.45, 46.41], [-10.5, 4.83, 46.24], [-11.91, -0.84, 46.05], [-0.44, 5.16, 45.89], [-3.44, 4.16, 45.83], [-12.83, 2.85, 45.49], [-10.49, 3.92, 44.91], [-0.47, 0.59, 44.88], [-2.82, -0.5, 44.23], [-0.0, 3.04, 44.0], [-10.49, -0.4, 43.99], [-1.93, 4.69, 43.94], [-0.36, 1.52, 43.57], [-0.99, 6.99, 43.53], [-11.86, 2.29, 43.25], [-1.75, 1.35, 42.72], [-12.62, -3.32, 42.45], [-13.26, 2.18, 42.43], [-11.71, -1.04, 42.04], [-3.13, 4.08, 42.02], [-0.16, 5.11, 42.01], [-10.79, 4.14, 41.78], [-13.19, 3.12, 41.13], [-3.13, -0.24, 41.04], [-0.72, 0.79, 40.39], [-10.22, -0.49, 40.16], [-13.2, -1.51, 40.15], [-1.64, 4.55, 40.13], [-3.19, 7.77, 39.74], [-2.55, 2.27, 39.72], [-11.82, 4.71, 39.45], [-1.8, 7.91, 38.9], [-11.07, 1.39, 38.63], [-10.42, 4.84, 38.6], [-11.98, -0.88, 38.22], [-0.42, 5.18, 38.2], [-3.39, 4.15, 38.18], [-12.9, 2.88, 37.95], [-10.49, 3.9, 37.3], [-0.42, 0.55, 37.21], [-2.83, -0.48, 36.57], [-0.04, 3.03, 36.34], [-10.48, -0.41, 36.32], [-1.91, 4.71, 36.3], [-0.36, 1.49, 35.91], [-1.0, 6.99, 35.89], [-11.86, 2.32, 35.62], [-1.77, 1.34, 35.06], [-12.65, -3.28, 34.76], [-13.27, 2.2, 34.77], [-11.72, -1.01, 34.42], [-3.05, 4.05, 34.24], [-0.21, 5.16, 34.27], [-10.84, 4.13, 34.15], [-13.17, 3.22, 33.54], [-3.11, -0.19, 33.14], [-0.74, 0.78, 32.67], [-10.14, -0.46, 32.64], [-13.22, -1.48, 32.44], [-1.63, 4.54, 32.32], [-3.14, 7.68, 31.93], [-2.65, 2.44, 31.73], [-11.79, 4.51, 31.61], [-1.61, 7.62, 31.36], [-11.31, 1.42, 31.44], [-10.31, 4.85, 30.99], [-11.73, -0.94, 30.68], [-0.12, 4.9, 29.85], [-3.98, 3.93, 29.86], [-12.94, 2.69, 30.37], [-9.83, 4.14, 29.63], [-9.24, 1.99, 48.61], [-7.49, 3.16, 47.59], [-3.37, 6.21, 47.82], [-6.66, 5.29, 47.79], [-8.4, -2.17, 47.67], [-9.72, 1.02, 47.43], [-9.29, 4.58, 47.28], [-5.25, 2.43, 46.94], [-8.41, 1.05, 46.4], [-4.25, -0.79, 46.41], [-3.79, 2.6, 46.24], [-5.19, 5.87, 46.05], [-7.15, -1.55, 45.89], [-10.15, -2.56, 45.83], [-6.12, 0.61, 45.49], [-3.78, 1.68, 44.91], [-7.18, 2.83, 44.88], [-9.53, 1.74, 44.23], [-6.71, 5.28, 44.0], [-3.77, 6.31, 43.99], [-8.64, -2.02, 43.94], [-7.07, 3.76, 43.57], [-7.7, 0.28, 43.53], [-5.14, 0.05, 43.25], [-8.47, 3.59, 42.72], [-5.91, 3.39, 42.45], [-6.55, -0.06, 42.43], [-4.99, 5.67, 42.04], [-9.84, -2.63, 42.02], [-6.87, -1.6, 42.01], [-4.07, 1.91, 41.78], [-6.48, 0.88, 41.13], [-9.84, 2.0, 41.04], [-7.43, 3.03, 40.39], [-3.51, 6.23, 40.16], [-6.49, 5.2, 40.15], [-8.35, -2.16, 40.13], [-9.9, 1.06, 39.74], [-9.26, 4.51, 39.72], [-5.11, 2.47, 39.45], [-8.51, 1.2, 38.9], [-4.36, -0.84, 38.63], [-3.71, 2.61, 38.6], [-5.26, 5.83, 38.22], [-7.13, -1.53, 38.2], [-10.11, -2.56, 38.18], [-6.19, 0.64, 37.95], [-3.78, 1.67, 37.3], [-7.13, 2.78, 37.21], [-9.54, 1.76, 36.57], [-6.75, 5.27, 36.34], [-3.77, 6.3, 36.32], [-8.62, -2.0, 36.3], [-7.07, 3.73, 35.91], [-7.71, 0.27, 35.89], [-5.15, 0.08, 35.62], [-8.47, 3.65, 35.1], [-5.88, 3.35, 34.83], [-6.54, -0.09, 34.79], [-4.98, 5.65, 34.36], [-9.94, -2.64, 34.47], [-6.85, -1.64, 34.42], [-4.06, 1.9, 34.01], [-6.46, 0.8, 33.45], [-9.77, 1.94, 33.65], [-7.48, 3.01, 32.89], [-3.52, 6.14, 32.44], [-6.46, 5.12, 32.53], [-8.42, -2.23, 32.6], [-9.95, 1.12, 32.28], [-9.3, 4.43, 32.23], [-5.22, 2.47, 31.75], [-8.6, 1.35, 31.37], [-4.35, -1.02, 30.88], [-3.94, 2.51, 30.7], [-5.4, 5.87, 30.6], [-7.05, -1.54, 30.97], [-10.08, -2.51, 30.86], [-6.37, 0.48, 30.66], [-4.18, 1.27, 29.69]], "largest_force_eV_per_A": 0.031}, "notes_on_the_results": {"warnings": ["ScPdSb's bare levels, and so the dipole, are those of its partly filled plane, and may be far from a real surface's. So may the line-up, where the crystals hardly bond.", "The joined cell has next to no gap in r²SCAN, so the offsets depend on how the states there are filled.", "The joined cell has rearranged, moving an atom of Pd in ScPdSb by 2.3 Å, and another search could end elsewhere."]}, "run_times": ["structure search with the learned potential PET-MAD and D3 (286 atoms): 518 s on 16 vCPUs (Intel Xeon).", "r²SCAN+rVV10 potentials and edges of a bulk crystal in our DFT code, 2 runs (3 to 32 atoms): 10 to 19 s each on 16 vCPUs (Intel Xeon).", "HSE06 band edges of a bulk crystal in our DFT code (3 atoms): 9 s on 16 vCPUs (AMD EPYC).", "HSE06 band edges of a bulk crystal in our DFT code (32 atoms): 12 s on 60 vCPUs (AMD EPYC).", "r²SCAN+rVV10 relaxation of a slab in our DFT code, 3 runs (126 to 286 atoms): 230 to 2,657 s each on 16 vCPUs (Intel Xeon).", "r²SCAN+rVV10 single point of a slab in our DFT code (286 atoms): 576 s on 60 vCPUs (Intel Xeon).", "r²SCAN+rVV10 single point of a slab in our DFT code, 2 runs (126 to 160 atoms): 163 to 186 s each on 16 vCPUs (Intel Xeon)."]}